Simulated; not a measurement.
{"series": "Guests in NbB₂, on the B site", "what_changes": "the guest", "about": "These values are gathered from the members' own records, and the series may have further members that aren't given here. A pair of members is compared in the methods that have both. The methods disagree on it if two put it in opposite orders, each by more than any stated margin, and it's otherwise too close to tell if one is within that margin. Signs are counted likewise. A percentage is null where the mean size is within the margin. Agreement between methods doesn't show that they're right.", "quantities": [{"quantity": "the solution energy from the guest's element, with the replaced atom going to its own pure element, in eV", "methods_and_checks": ["Calculated in the DFT code at 0 K, at r²SCAN's structures, which began from a learned potential's search. The other methods are single points. These solution energies haven't been checked against measurements."], "members": [{"member": "Be", "note": "Its own record lists a doubt.", "r²SCAN": -0.04, "PBEsol": 0.09, "RPBE": 0.0, "optB86b-vdW": 0.02}, {"member": "Al", "note": "Its own record lists a doubt.", "r²SCAN": 3.67, "PBEsol": 3.83, "RPBE": 3.65, "optB86b-vdW": 3.65}, {"member": "Si", "note": "Its own record lists a doubt.", "r²SCAN": 3.16, "PBEsol": 3.08, "RPBE": 3.08, "optB86b-vdW": 3.13}, {"member": "Mn", "note": "Its own record lists a doubt.", "r²SCAN": 2.14, "PBEsol": 1.86, "RPBE": 1.85, "optB86b-vdW": 1.76}, {"member": "Fe", "note": "Its own record lists a doubt.", "r²SCAN": 1.23, "PBEsol": 0.81, "RPBE": 0.92, "optB86b-vdW": 0.79}, {"member": "Co", "note": "Its own record lists a doubt.", "r²SCAN": 0.19, "PBEsol": 0.11, "RPBE": 0.19, "optB86b-vdW": 0.11}, {"member": "Ni", "note": "Its own record lists a doubt.", "r²SCAN": -0.1, "PBEsol": 0.03, "RPBE": 0.09, "optB86b-vdW": 0.04}, {"member": "Cu", "note": "Its own record lists a doubt.", "r²SCAN": 1.27, "PBEsol": 1.4, "RPBE": 1.47, "optB86b-vdW": 1.42}, {"member": "Zn", "note": "Its own record lists a doubt.", "r²SCAN": 2.61, "PBEsol": 2.72, "RPBE": 2.83, "optB86b-vdW": 2.72}, {"member": "Ga", "note": "Its own record lists a doubt.", "r²SCAN": 3.5, "PBEsol": 3.56, "RPBE": 3.65, "optB86b-vdW": 3.56}, {"member": "Ge", "note": "Its own record lists a doubt.", "r²SCAN": 4.65, "PBEsol": 4.55, "RPBE": 4.63, "optB86b-vdW": 4.56}, {"member": "Ru", "note": "Its own record lists a doubt.", "r²SCAN": 2.59, "PBEsol": 2.95, "RPBE": 2.65, "optB86b-vdW": 2.78}, {"member": "Rh", "note": "Its own record lists a doubt.", "r²SCAN": 1.58, "PBEsol": 1.88, "RPBE": 1.69, "optB86b-vdW": 1.78}, {"member": "Pd", "note": "Its own record lists a doubt.", "r²SCAN": 2.24, "PBEsol": 2.35, "RPBE": 2.32, "optB86b-vdW": 2.32}, {"member": "Ag", "note": "Its own record lists a doubt.", "r²SCAN": 4.82, "PBEsol": 4.74, "RPBE": 4.83, "optB86b-vdW": 4.73}, {"member": "Cd", "note": "Its own record lists a doubt.", "r²SCAN": 6.48, "PBEsol": 6.43, "RPBE": 6.55, "optB86b-vdW": 6.37}, {"member": "In", "note": "Its own record lists a doubt.", "r²SCAN": 7.55, "PBEsol": 7.57, "RPBE": 7.64, "optB86b-vdW": 7.49}, {"member": "Sn", "note": "Its own record lists a doubt.", "r²SCAN": 8.45, "PBEsol": 8.44, "RPBE": 8.35, "optB86b-vdW": 8.31}, {"member": "Sb", "note": "Its own record lists a doubt.", "r²SCAN": 9.59, "PBEsol": 9.5, "RPBE": 9.37, "optB86b-vdW": 9.37}, {"member": "Os", "note": "Its own record lists a doubt.", "r²SCAN": 3.49, "PBEsol": 3.91, "RPBE": 3.51, "optB86b-vdW": 3.66}, {"member": "Ir", "note": "Its own record lists a doubt.", "r²SCAN": 2.06, "PBEsol": 2.47, "RPBE": 2.15, "optB86b-vdW": 2.29}, {"member": "Pt", "note": "Its own record lists a doubt.", "r²SCAN": 2.03, "PBEsol": 2.32, "RPBE": 2.12, "optB86b-vdW": 2.22}, {"member": "Au", "note": "Its own record lists a doubt.", "r²SCAN": 4.23, "PBEsol": 4.29, "RPBE": 4.24, "optB86b-vdW": 4.25}, {"member": "Bi", "note": "Its own record lists a doubt.", "r²SCAN": 12.16, "PBEsol": 12.05, "RPBE": 11.91, "optB86b-vdW": 11.85}], "agreement": {"margin": 0.05, "PBEsol against r²SCAN": {"on_each_member's_sign": {"agree": 22, "disagree": 0, "too_close_to_tell": 2}, "on_each_pair's_order": {"agree": 265, "disagree": 4, "too_close_to_tell": 7}, "mean_difference": 0.0579, "mean_absolute_difference_as_percent_of_the_mean_size": 4.4, "mean_absolute_difference_in_changes_between_members_as_percent_of_their_mean_size": 6.9}, "RPBE against r²SCAN": {"on_each_member's_sign": {"agree": 22, "disagree": 1, "too_close_to_tell": 1}, "on_each_pair's_order": {"agree": 268, "disagree": 3, "too_close_to_tell": 5}, "mean_difference": 0.00583, "mean_absolute_difference_as_percent_of_the_mean_size": 3.0, "mean_absolute_difference_in_changes_between_members_as_percent_of_their_mean_size": 4.9}, "optB86b-vdW against r²SCAN": {"on_each_member's_sign": {"agree": 22, "disagree": 0, "too_close_to_tell": 2}, "on_each_pair's_order": {"agree": 266, "disagree": 2, "too_close_to_tell": 8}, "mean_difference": -0.0154, "mean_absolute_difference_as_percent_of_the_mean_size": 4.0, "mean_absolute_difference_in_changes_between_members_as_percent_of_their_mean_size": 6.2}}}]}